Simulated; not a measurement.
{"series": "The ideal strength of bixbyite-type crystals in shear on (0 1 1) along [1 -1 1]", "what_changes": "the crystal", "about": "These values are gathered from the members' own records, and the series may have further members that aren't given here. A pair of members is compared in the methods that have both. The methods disagree on it if two put it in opposite orders, each by more than any stated margin, and it's otherwise too close to tell if one is within that margin. Signs are counted likewise. A percentage is null where the mean size is within the margin. Agreement between methods doesn't show that they're right.", "quantities": [{"quantity": "the peak stress, in GPa", "methods_and_checks": ["The ideal strength is the first peak of the true stress against the engineering strain, along a path that keeps the cell's periodicity and the symmetry that the load leaves. It is an upper bound for a crystal with no defects, and real ones usually fail far below it. Each functional followed its own path in VASP 6.6.1 (a patched build), but any value of HSE06's is an estimate from a single point. On the cases calculated so far, the main method missed its check against published measurements, most of them taken from abstracts or at second hand: a crystal's lowest limit in shear differed from the stress at an indenter's first pop-in by 38% (1.9 GPa) at the median of 22 crystals, and was the higher in 12, and the order was right in 83% of the pairs whose measurements differ by over 30%."], "members": [{"member": "bixbyite-type Y2O3", "note": "In r²SCAN the path becomes unstable at about 23.5% strain and 11.6 GPa, which is 97% of its highest stress, by a soft phonon at Γ. Beyond that the crystal would leave this path. It may fail there, or turn into a less symmetric form that carries more, which wasn't followed.", "r2SCAN": 12.0, "PBEsol": 11.6, "RPBE": 10.8, "HSE06": 12.4}, {"member": "bixbyite-type In2O3", "r2SCAN": 12.6, "PBEsol": 11.9, "RPBE": 9.74, "HSE06": 12.5}], "agreement": {"margin": 0.2, "all methods": {"on_each_member's_sign": {"agree": 2, "disagree": 0}, "on_each_pair's_order": {"agree": 0, "disagree": 1}}, "PBEsol against r2SCAN": {"on_each_member's_sign": {"agree": 2, "disagree": 0}, "on_each_pair's_order": {"agree": 1, "disagree": 0}, "mean_difference": -0.55, "mean_absolute_difference_as_percent_of_the_mean_size": 4.5, "mean_absolute_difference_in_changes_between_members_as_percent_of_their_mean_size": 50.0}, "RPBE against r2SCAN": {"on_each_member's_sign": {"agree": 2, "disagree": 0}, "on_each_pair's_order": {"agree": 0, "disagree": 1}, "mean_difference": -2.03, "mean_absolute_difference_as_percent_of_the_mean_size": 16.5, "mean_absolute_difference_in_changes_between_members_as_percent_of_their_mean_size": 276.7}, "HSE06 against r2SCAN": {"on_each_member's_sign": {"agree": 2, "disagree": 0}, "on_each_pair's_order": {"agree": 0, "disagree": 0, "too_close_to_tell": 1}, "mean_difference": 0.15, "mean_absolute_difference_as_percent_of_the_mean_size": 2.0, "mean_absolute_difference_in_changes_between_members_as_percent_of_their_mean_size": 83.3}}}, {"quantity": "the strain at the peak, in per cent", "methods_and_checks": ["The ideal strength is the first peak of the true stress against the engineering strain, along a path that keeps the cell's periodicity and the symmetry that the load leaves. It is an upper bound for a crystal with no defects, and real ones usually fail far below it. Each functional followed its own path in VASP 6.6.1 (a patched build), but any value of HSE06's is an estimate from a single point. On the cases calculated so far, the main method missed its check against published measurements, most of them taken from abstracts or at second hand: a crystal's lowest limit in shear differed from the stress at an indenter's first pop-in by 38% (1.9 GPa) at the median of 22 crystals, and was the higher in 12, and the order was right in 83% of the pairs whose measurements differ by over 30%."], "members": [{"member": "bixbyite-type Y2O3", "note": "In r²SCAN the path becomes unstable at about 23.5% strain and 11.6 GPa, which is 97% of its highest stress, by a soft phonon at Γ. Beyond that the crystal would leave this path. It may fail there, or turn into a less symmetric form that carries more, which wasn't followed.", "r2SCAN": 25.6, "PBEsol": 24.5, "RPBE": 24.5}, {"member": "bixbyite-type In2O3", "r2SCAN": 24.5, "PBEsol": 24.5, "RPBE": 22.0}], "agreement": {"margin": 2.0, "all methods": {"on_each_member's_sign": {"agree": 2, "disagree": 0}, "on_each_pair's_order": {"agree": 0, "disagree": 0, "too_close_to_tell": 1}}, "PBEsol against r2SCAN": {"on_each_member's_sign": {"agree": 2, "disagree": 0}, "on_each_pair's_order": {"agree": 0, "disagree": 0, "too_close_to_tell": 1}, "mean_difference": -0.55, "mean_absolute_difference_as_percent_of_the_mean_size": 2.2, "mean_absolute_difference_in_changes_between_members_as_percent_of_their_mean_size": null}, "RPBE against r2SCAN": {"on_each_member's_sign": {"agree": 2, "disagree": 0}, "on_each_pair's_order": {"agree": 0, "disagree": 0, "too_close_to_tell": 1}, "mean_difference": -1.8, "mean_absolute_difference_as_percent_of_the_mean_size": 7.2, "mean_absolute_difference_in_changes_between_members_as_percent_of_their_mean_size": null}}}]}